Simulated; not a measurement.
{"property": "how strain changes a point defect's energies", "host": "quartz-type GeO2", "formula": "GeO2", "defect": "a vacancy of Ge", "symbol": "v_Ge", "method": "Plane-wave PAW DFT, in a supercell of 126 sites with one k-point away from Γ, Gaussian smearing of 0.01 eV and no symmetry, at 0 K and without vibrations, dispersion or spin–orbit coupling. Each charge starts from its own lowest site, structure and spin, which a search of many sites, rebonded shapes and random moves had found in r²SCAN and HSE06, without strain and with an older build. HSE06 relaxed the atoms to 0.005 eV/Å without strain, and to 0.01 at each strain of the series. DD-r²SCAN and r²SCAN each moved the atoms again, without strain. Each method has its own lattice and elastic constants, and its cutoff's middle is 510 eV in HSE06, 570 eV in DD-r²SCAN and 570 eV in r²SCAN. DD-r²SCAN is a dielectric-dependent global hybrid on r²SCAN, whose 33.9% of exact exchange is the inverse of r²SCAN's optical permittivity. Each relaxed cell was searched for lower electronic states. A strained one starts from the unstrained structure and magnetic order, so another form may come lower under strain. Dipoles come from the stress less the perfect supercell's, averaged over the defect's own symmetry. Charged formation energies have Kumagai and Oba's correction, with r²SCAN's static permittivity and its slope in the strain. Their dipoles take the band edge's own slope, in place of the program's estimated offset.", "known_error": "Against measurements, and as a share of their mean size, HSE06 missed the volumes of 12 dopants in Si, Ge, GaAs and diamond by 20% on average, the pressure shifts of 16 levels in Si, Ge, GaAs and InP by 19%, and the traceless dipoles of 6 defects in Si and diamond by 26%, with every clear sign right. Most of those levels' shifts are largely the band's own. No other host was checked, and so no oxide or nitride.", "definitions": "Strain and stress are positive in tension. The conventional cell's a lies along x and its b in the plane of x and y, and tensors are listed as xx, yy, zz, yz, xz and xy. The elastic dipole is minus the formation energy's slope in the strain, with the atoms' chemical potentials fixed. The relaxation volume is that energy's slope in the pressure, where 1 Å³ is 6.24 meV/GPa. It's the crystal's change of volume at a fixed number of sites. An atom's listed neighbours are only its nearest, and may leave out bonds that are over about a tenth longer. So these volumes and the series leave out the new site that a vacancy's atom may take elsewhere, which its formation volume and enthalpy would include. A charged defect's values depend on where its electrons go, and have the Fermi level tied to the valence band's top unless they name the conduction band. Where a strain splits either edge, dipoles and slopes take its mean, while the series takes the highest valence state and the lowest conduction one. Under biaxial strain the crystal is a film on the named plane with a free face, and under uniaxial stress a bar along the named direction with free sides, both by linear elasticity. Slopes are for the printed orientation under each equivalent plane or direction. The series takes at each sign the one that lowers the energy most, as if the defect could turn. Each charge is oriented and turned by itself, so the difference of two charges' printed slopes needn't be a level's. The values hold only for the printed form and its copies under the host's symmetry. Any form on an unlike site or along an unlike bond wasn't strained, though it can lie close in energy and have slopes of the other sign.", "notes": ["By the search it can also take the charge -4, at which it wasn't strained.", "In HSE06 even the far atoms around the charge 0 moved by a mean 0.15 Å, so its dipole probably depends on the supercell.", "In HSE06 even the far atoms around the charge -2 moved by a mean 0.12 Å, so its dipole probably depends on the supercell."], "host_crystal": {"space_group": "P3_121", "a_b_c_Å": {"HSE06": [5.066, 5.066, 5.698], "DD-r²SCAN": [4.996, 4.996, 5.633], "r²SCAN": [4.987, 4.987, 5.675]}, "volume_per_atom_Å3": {"HSE06": 14.07, "DD-r²SCAN": 13.53, "r²SCAN": 13.58}, "bulk_modulus_GPa": {"HSE06": 37, "DD-r²SCAN": 39, "r²SCAN": 40}, "elastic_constants_in_HSE06_GPa": {"C11": 62, "C12": 19, "C13": 22, "C14": -3, "C24": 3, "C33": 99, "C44": 37, "C56": -3, "C66": 22}, "band_gap_eV": {"HSE06": 5.51, "DD-r²SCAN": 7.84, "r²SCAN": 4.22}, "gap_under_pressure_meV_per_GPa": {"HSE06": 56.0, "DD-r²SCAN": 51.3, "r²SCAN": 41.7}, "dipole_to_add_per_unit_charge_for_the_conduction_band_in_HSE06_eV": [2.2, 2.2, 1.5, 0.0, 0.0, 0.0]}, "states": [{"charge": 0, "net_spin_μB": 0, "structure_in_HSE06": {"point_group_within_0.1_Å": "1", "in_words": "One O lies between the sites, with 2 Ge at 1.79 to 1.81 Å. One O lies between the sites, with 2 O at 1.39 to 1.43 Å. One O lies between the sites, with 2 Ge at 1.76 to 1.79 Å. A site of O, which in the perfect crystal has 2 neighbours at a mean 1.74 Å, is empty, with 1 Ge at 1.35 Å from its middle. A site of Ge, which in the perfect crystal has 4 neighbours at a mean 1.74 Å, is empty, with 2 O at 1.47 to 1.59 Å from its middle. A site of O, which in the perfect crystal has 2 neighbours at a mean 1.74 Å, is empty, with 1 Ge at 1.73 Å from its middle. In all, the count of empty sites is 4, and that of guests and atoms off their own sites 3. The host's other largest moves are Ge by 0.76 Å, O by 0.70 Å, Ge by 0.66 Å and Ge by 0.60 Å.", "nearest_atoms_Å": ["O 1.21 0.80 -1.90", "O 0.48 -0.69 0.78", "O -2.14 -0.15 0.97", "Ge 1.29 -0.63 -0.82", "O -2.01 -0.37 -0.40", "Ge 2.26 1.85 -2.85", "O -1.75 1.21 1.20", "Ge 0.40 -2.06 1.96", "O -0.88 -3.17 2.60", "Ge -0.88 -4.26 4.00"]}, "Bader_charges_and_volumes_in_HSE06": "O -1.24 e and 16.6 Å³; O -0.04 e and 11.7 Å³; O -1.29 e and 19.0 Å³; the perfect host's Ge +2.60 e and 7.5 Å³; the perfect host's O -1.30 e and 17.3 Å³", "elastic_dipole_eV": {"HSE06": [2.0, 0.9, -15.3, 9.7, 5.9, -5.4], "DD-r²SCAN": [1.9, 1.8, -15.2, 9.6, 6.2, -4.9], "r²SCAN": [1.5, 1.3, -14.3, 8.8, 5.6, -4.3]}, "relaxation_volume_Å3": {"HSE06": -7.6, "DD-r²SCAN": -5.3, "r²SCAN": -4.9}, "slopes_of_the_formation_energy": {"meV_per_%_of_biaxial_strain": {"(0 0 1)": {"HSE06": -98, "DD-r²SCAN": -100, "r²SCAN": -94}}, "meV_per_%_of_strain_under_uniaxial_stress": {"[1 0 0]": {"HSE06": -53, "DD-r²SCAN": -46, "r²SCAN": -34}, "[1 1 0]": {"HSE06": 25, "DD-r²SCAN": 18, "r²SCAN": 18}, "[0 1 0]": {"HSE06": -82, "DD-r²SCAN": -79, "r²SCAN": -80}}}}, {"charge": -2, "net_spin_μB": 0, "structure_in_HSE06": {"point_group_within_0.1_Å": "1", "in_words": "One O lies between the sites, with 2 Ge at 1.73 to 1.74 Å. One O lies between the sites, with 1 Ge at 1.71 Å and 1 Ge at 2.00 Å. One O lies between the sites, with 1 Ge at 1.74 Å and 1 Ge at 1.90 Å. A site of O, which in the perfect crystal has 2 neighbours at a mean 1.74 Å, is empty, with 1 Ge at 1.62 Å and 1 Ge at 2.33 Å from its middle. A site of O, which in the perfect crystal has 2 neighbours at a mean 1.74 Å, is empty, with 1 Ge at 1.52 Å from its middle. A site of O, which in the perfect crystal has 2 neighbours at a mean 1.74 Å, is empty, with 1 Ge at 2.04 Å from its middle. In all, the count of empty sites is 5, and that of guests and atoms off their own sites 4. The host's other largest moves are O by 0.68 Å, Ge by 0.61 Å, O by 0.61 Å and Ge by 0.60 Å.", "nearest_atoms_Å": ["O -1.78 1.95 0.91", "O -0.41 -1.88 -1.97", "O 3.16 -0.55 -0.25", "O 0.12 -0.34 1.26", "Ge -2.04 -1.37 -2.06", "Ge -1.04 0.84 2.00", "Ge -2.17 3.41 0.04", "Ge 3.11 -1.21 -1.86", "Ge 5.03 -0.74 -0.04", "Ge 0.74 -2.76 -3.35", "O -2.73 4.77 0.95", "O 4.84 -1.53 -1.72"]}, "Bader_charges_and_volumes_in_HSE06": "O -1.34 e and 19.0 Å³; O -1.27 e and 19.0 Å³; O -1.27 e and 17.9 Å³", "elastic_dipole_eV": {"HSE06": [-10.8, -8.0, -3.8, -6.0, 3.7, 11.1], "DD-r²SCAN": [-11.2, -8.0, -4.5, -6.3, 3.4, 10.8], "r²SCAN": [-10.4, -7.7, -4.7, -5.2, 3.6, 9.2]}, "relaxation_volume_Å3": {"HSE06": -35.8, "DD-r²SCAN": -36.0, "r²SCAN": -33.4}, "relaxation_volume_with_the_Fermi_level_at_the_conduction_band_Å3": {"HSE06": -53.8, "DD-r²SCAN": -52.4, "r²SCAN": -46.7}, "slopes_of_the_formation_energy": {"meV_per_%_of_biaxial_strain": {"(0 0 1)": {"HSE06": 171, "DD-r²SCAN": 173, "r²SCAN": 160}}, "meV_per_%_of_strain_under_uniaxial_stress": {"[1 0 0]": {"HSE06": 87, "DD-r²SCAN": 89, "r²SCAN": 72}, "[1 1 0]": {"HSE06": -72, "DD-r²SCAN": -74, "r²SCAN": -61}, "[0 1 0]": {"HSE06": 176, "DD-r²SCAN": 172, "r²SCAN": 150}}}}], "levels": [{"transition": "(0/-2)", "above_the_valence_band_eV": {"HSE06": 3.66, "DD-r²SCAN": 4.81, "r²SCAN": 2.51}, "growth_of_its_distance_from_the_valence_band_meV_per_GPa": {"HSE06": -88, "DD-r²SCAN": -96, "r²SCAN": -89}, "growth_of_its_distance_from_the_conduction_band_meV_per_GPa": {"HSE06": 144, "DD-r²SCAN": 147, "r²SCAN": 130}}], "agreement_of_the_methods": "Each of the defect's volumes and slopes has 3 methods. Of the 13 that aren't close to zero, they agree on every sign, and their range is a median 13% of the largest size. They agree on the order of the charges' volumes.", "series_in_HSE06": {"hydrostatic_pressure": {"volume_change_%": [-1.5, 0.0, 1.5], "pressure_GPa": [0.57, 0.0, -0.55], "band_gap_eV": [5.543, 5.513, 5.48], "charge_0": {"change_in_formation_energy_meV": [-26, 0, 25], "mean_distance_from_an_empty_site_of_Ge_to_its_neighbours_less_any_that_has_left_its_site_Å": [1.516, 1.533, 1.551]}, "charge_-2": {"change_in_formation_energy_meV": [-119, 0, 114], "mean_distance_from_O_to_its_2_nearest_Ge_Å": [1.732, 1.734, 1.737]}, "(0/-2)_above_the_valence_band_eV": [3.616, 3.662, 3.707]}, "biaxial_strain_on_(0 0 1)": {"strain_%": [-2.0, -1.0, 0.0, 1.0, 2.0], "stress_GPa": [-1.51, -0.73, 0.0, 0.7, 1.36], "volume_change_per_unit_strain": 1.55, "band_gap_eV": [5.557, 5.546, 5.513, 5.474, 5.432], "rise_of_the_valence_top_beyond_its_mean_slope_meV": [26, 3, 0, 0, 0], "charge_0": {"change_in_formation_energy_meV": [184, 96, 0, -102, -208], "mean_distance_from_an_empty_site_of_Ge_to_its_neighbours_less_any_that_has_left_its_site_Å": [1.491, 1.512, 1.533, 1.555, 1.582]}, "charge_-2": {"change_in_formation_energy_meV": [-383, -168, 0, 157, 305], "mean_distance_from_O_to_its_2_nearest_Ge_Å": [1.729, 1.731, 1.734, 1.737, 1.741]}, "(0/-2)_above_the_valence_band_eV": [3.379, 3.53, 3.662, 3.792, 3.919]}, "uniaxial_stress_along_[1 0 0]_unless_another_is_named": {"strain_%": [-1.0, 0.0, 1.0], "stress_GPa": [-0.52, 0.0, 0.54], "volume_change_per_unit_strain": 0.58, "band_gap_eV": [5.525, 5.513, 5.498], "charge_0": {"direction": ["[1 1 0]", null, "[0 1 0]"], "change_in_formation_energy_meV": [-23, 0, -84], "mean_distance_from_an_empty_site_of_Ge_to_its_neighbours_less_any_that_has_left_its_site_Å": [1.535, 1.533, 1.548]}, "charge_-2": {"direction": ["[0 1 0]", null, "[1 1 0]"], "change_in_formation_energy_meV": [-171, 0, -80], "mean_distance_from_O_to_its_2_nearest_Ge_Å": [1.732, 1.734, 1.735]}, "(0/-2)_above_the_valence_band_eV": [3.588, 3.662, 3.665]}}, "run_times": ["HSE06 relaxation and search for lower states of the perfect supercell, in the DFT code (126 atoms): 28 s on one H200.", "HSE06 relaxation and search for lower states, in the DFT code, 2 runs (125 atoms): 27 to 33 s each on one H200.", "HSE06 relaxations and searches for lower states under strain of the perfect supercell, in the DFT code, 4 runs (126 atoms): 42 to 70 s each on one H200.", "HSE06 relaxations and searches for lower states under strain, in the DFT code, 2 runs (125 atoms): 134 to 174 s each on one H200.", "DD-r²SCAN relaxation and search for lower states of the perfect supercell, in the DFT code (126 atoms): 34 s on one H200.", "DD-r²SCAN relaxation and search for lower states, in the DFT code, 2 runs (125 atoms): 36 to 40 s each on one H200.", "r²SCAN relaxation and search for lower states of the perfect supercell, in the DFT code (126 atoms): 163 s on 8 vCPUs (AMD EPYC).", "r²SCAN relaxation and search for lower states, in the DFT code, 2 runs (125 atoms): 151 to 170 s each on 8 vCPUs (AMD EPYC)."]}